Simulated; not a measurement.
{"material": "Pm-3m BaZrO₃(100) on Fm-3m GeTe(100)", "family": "junctions of semiconductors and insulators", "design": {"substrate": "GeTe Fm-3m", "film": "BaZrO3", "fit": 1}, "method": "One abrupt interface between two stoichiometric slabs in vacuum, at 0 K, with the film strained to the substrate. Indices are on the axes of each space group's standard setting. Each crystal was relaxed beforehand in r²SCAN+rVV10 in VASP. The learned potential PET-MAD ranked its faces and endings, and with D3 chose the arrangement, and but for magnetic metals and some other magnets set the film's thinning and inner displacements and each slab's far face, which DFT holds as they are. r²SCAN+rVV10 in our DFT code (PAW, 480 eV, dipole correction) relaxed up to 6 Å on each side of the interface, and the same atoms of each slab alone, for up to three pairs of endings. The values are those of the pair with the highest work of separation less the cost of its two cuts, which is the potential's less what the bare slabs gain in DFT. Band edges are those of the unstrained bulk crystals in HSE06, plus any spin–orbit shift from r²SCAN in VASP, lined up by the atoms' potentials in each slab's middle, and followed to the interface along any field there.", "check_against_measurements": {"summary": "The valence offsets were compared with published measurements on 103 pairs, whatever face was measured, and the conduction offsets on 40, many of them derived from measured gaps. They were 0.91 and 0.93 eV off (root mean square). Half of the valence offsets were within 0.38 eV, but 19 missed by over 1 eV, and the worst by 3.9 eV. Sorted afterwards, those with a face that is said to be made neutral by a partly filled plane, or with a warning of a field, did no better than predicting no change, and those with a gap of over 6 eV were about 1.2 eV off. The work and the dipole are unchecked. About a fifth of the library was added after this comparison: most of its magnets, ordered alloys and semimetals, every crystal of over 24 atoms, and those with Pr, Nd or a noble gas.", "properties": {"valence offset": {"bar": "missed, with a mean error in a change of 0.92 eV, against a bar of 0.35 and 1.76 for predicting no change", "least_change_taken_as_resolved": "0.95 eV"}, "conduction offset": {"bar": "missed, with a mean error in a change of 0.70 eV, against a bar of 0.35 and 1.42 for predicting no change", "least_change_taken_as_resolved": "0.95 eV"}}}, "known_limit": "Our DFT code often warns that a k-mesh, which is shifted off Γ, lacks the crystal's symmetry. For 107 bulk crystals with that warning, the HSE06 gaps were within 0.1 eV of VASP's. Its effect on the slabs is untested.", "warnings": ["Spin–orbit coupling may close or invert GeTe's gap, which these edges don't allow for, so they may be out by a few tenths of an eV.", "Nothing tests how far the two crystals would react in time, or whether this interface could be grown. Other faces, endings or oxygen contents can give very different values."], "substrate": {"formula": "GeTe", "space_group": "Fm-3m", "lattice_lengths_A": [5.945, 5.945, 5.945], "face": "(100)", "cells_in_the_ending": 1, "outer_planes_before_relaxing": "GeTe, GeTe at 3.0 Å", "on_the_relaxed_bare_face": "each element's outermost atom lies at a depth of 0.0 Å for Te and 0.2 Å for Ge", "hse06_gap_eV": 0.28, "r2scan_rvv10_gap_without_spin_orbit_coupling_eV": 0.12, "spin_orbit_coupling_included": true, "bare_ionisation_energy_eV": 4.28, "bare_electron_affinity_eV": 3.99}, "film": {"formula": "BaZrO3", "space_group": "Pm-3m", "lattice_lengths_A": [4.195, 4.195, 4.195], "face": "(100)", "cells_in_the_ending": 1, "outer_planes_before_relaxing": "ZrO₂, BaO at 2.1 Å", "on_the_relaxed_bare_face": "each element's outermost atom lies at a depth of 0.0 Å for O, 0.0 Å for Zr and 1.9 Å for Ba", "note": "The lattice lengths are the unstrained crystal's, and the bare levels the strained film's.", "hse06_gap_eV": 4.68, "r2scan_rvv10_gap_without_spin_orbit_coupling_eV": 3.74, "spin_orbit_coupling_included": true, "bare_ionisation_energy_eV": 6.47, "bare_electron_affinity_eV": 1.79}, "fit": "1 cell of BaZrO₃(100) on 1 of GeTe(100), with [001] along [011], in 17.7 Å² and 41 atoms; the film is strained by +0.2% and +0.2% in the plane and +0.1% along its normal", "values": {"valence_offset_eV": -1.79, "conduction_offset_eV": 2.61, "work_of_separation_J_per_m2": 0.6, "shortest_distance_across_A": 3.17, "interface_dipole_eV": 0.4, "alignment": "straddling (type I), with the lower conduction edge in GeTe and the higher valence edge in GeTe"}, "standard_errors": {}, "definitions": {"valence_offset_eV": "The film's valence edge less the substrate's.", "conduction_offset_eV": "The film's conduction edge less the substrate's.", "work_of_separation_J_per_m2": "The energy to part the interface into two relaxed slabs, with the film still strained.", "shortest_distance_across_A": "The shortest distance between an atom of the substrate and one of the film.", "interface_dipole_eV": "How far joining raises the film's levels against the substrate's, from where a common vacuum level puts them."}, "search": ["the learned potential PET-MAD, with D3's dispersion, relaxed 32 placings of 2 pairs of endings, and has a work of separation of 0.70 J/m² for this one", "GeTe ends, before relaxing and in one cell of its face, in GeTe, GeTe at 3.0 Å", "BaZrO₃ ends, before relaxing and in one cell of its face, in ZrO₂, BaO at 2.1 Å"], "other_endings": ["in the same DFT with BaZrO₃ ending in BaO, ZrO₂ at 2.1 Å, which ranks 0.08 J/m² behind: valence offset −1.77 eV, conduction offset +2.63 eV, dipole −1.17 eV and work of separation 0.51 J/m², with a bare ionisation energy of 4.88 eV for BaZrO₃ and O–Ge nearest across (its joined cell's furthest atom, of Ge, moved 0.31 Å)"], "bonding": "shortest distance across 3.17 Å (Zr–Te, the film's atom first); contacts within 1.17 times their covalent radii and 0.7 Å of both atoms' shortest: Zr–Te 5.7 per nm² at 3.17 Å", "structure": {"cell_A": [[4.204, 0.0, 0.0], [0.0, 4.204, 0.0], [0.0, 0.0, 56.0]], "symbols": "Ge Te Ge Te Ge Te Ge Te Ge Te Ge Te Ge Te Ge Te Ba O Zr O O Ba O Zr O O Ba O Zr O O Ba O Zr O O Ba O Zr O O", "substrate_atoms": 16, "positions_from_the_learned_potential_A": [[2.1, 2.27, 6.82], [0.0, 4.08, 6.64], [4.2, 0.09, 9.48], [2.1, 2.0, 9.6], [2.1, 2.1, 12.62], [0.0, 0.0, 12.62], [0.0, 0.0, 15.59], [2.1, 2.1, 15.59], [2.1, 2.1, 18.57], [0.0, 0.0, 18.57], [0.0, 0.0, 21.54], [2.1, 2.1, 21.54], [2.1, 2.16, 24.51], [0.01, 4.07, 24.59], [0.01, 0.06, 27.4], [2.11, 1.88, 27.43], [4.19, 4.19, 49.2], [2.07, 2.08, 49.36], [2.08, 2.08, 47.32], [2.08, 4.18, 47.29], [4.18, 2.08, 47.29], [4.18, 4.19, 45.14], [2.08, 2.08, 45.17], [2.08, 2.08, 43.08], [2.08, 4.19, 43.08], [4.18, 2.08, 43.08], [4.18, 4.19, 40.98], [2.08, 2.08, 40.98], [2.08, 2.08, 38.88], [2.08, 4.19, 38.88], [4.18, 2.08, 38.88], [4.18, 4.19, 36.78], [2.08, 2.08, 36.78], [2.08, 2.08, 34.69], [2.08, 4.18, 34.72], [4.18, 2.08, 34.72], [4.18, 4.19, 32.51], [2.08, 2.08, 32.6], [2.07, 2.1, 30.58], [2.08, 4.18, 30.63], [4.19, 2.08, 30.62]], "relaxed_positions_A": [[2.1, 2.27, 6.82], [0.0, 4.08, 6.64], [4.2, 0.09, 9.48], [2.1, 2.0, 9.6], [2.1, 2.1, 12.62], [0.0, 0.0, 12.62], [0.0, 0.0, 15.59], [2.1, 2.1, 15.59], [2.1, 2.1, 18.57], [0.0, 0.0, 18.57], [0.0, 0.0, 21.54], [2.1, 2.1, 21.54], [2.1, 2.23, 24.57], [0.0, 4.14, 24.58], [-0.0, 0.15, 27.41], [2.1, 2.02, 27.4], [4.19, 4.22, 49.18], [2.07, 2.11, 49.34], [2.08, 2.12, 47.3], [2.08, 4.22, 47.27], [4.18, 2.11, 47.27], [4.18, 4.22, 45.12], [2.08, 2.11, 45.15], [2.08, 2.12, 43.06], [2.08, 4.22, 43.06], [4.18, 2.12, 43.06], [4.18, 4.22, 40.96], [2.08, 2.12, 40.96], [2.08, 2.12, 38.86], [2.08, 4.22, 38.86], [4.18, 2.12, 38.86], [4.18, 4.22, 36.76], [2.08, 2.12, 36.76], [2.08, 2.12, 34.68], [2.08, 4.22, 34.68], [4.18, 2.12, 34.68], [4.18, 4.23, 32.5], [2.08, 2.12, 32.57], [2.08, 2.13, 30.57], [2.08, 4.22, 30.55], [4.18, 2.12, 30.55]], "largest_force_eV_per_A": 0.036}, "run_times": ["structure search with the learned potential PET-MAD and D3 (41 atoms): 93 s on 16 vCPUs (AMD EPYC).", "r²SCAN+rVV10 potentials and edges of a bulk crystal in our DFT code, 2 runs (2 to 5 atoms): 3 to 5 s each on 16 vCPUs (AMD EPYC).", "HSE06 band edges of a bulk crystal in our DFT code, 2 runs (2 to 5 atoms): 5 s each on 16 vCPUs (AMD EPYC).", "r²SCAN+rVV10 relaxation of a slab in our DFT code, 5 runs (16 to 41 atoms): 23 to 167 s each on 16 vCPUs (AMD EPYC).", "r²SCAN+rVV10 single point of a slab in our DFT code, 5 runs (16 to 41 atoms): 13 to 65 s each on 16 vCPUs (AMD EPYC)."]}